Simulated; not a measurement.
{"series": "Ordered monolayers: R = 12,12,12-trifluorododecyl; bare Ni(111); 3.21 molecules per nm²", "what_changes": "the head", "about": "These values are gathered from the members' own records, and the series may have further members that aren't given here. A pair of members is compared in the methods that have both. The methods disagree on it if two put it in opposite orders, each by more than any stated margin, and it's otherwise too close to tell if one is within that margin. Signs are counted likewise. A percentage is null where the mean size is within the margin. Agreement between methods doesn't show that they're right.", "quantities": [{"quantity": "the energy of the equation, per molecule, in eV", "methods_and_checks": ["Plane-wave PAW DFT in VASP 6.6.1, at 0 K with no vibrations. rev-vdW-DF2 relaxed the structures, and r²SCAN+rVV10, optB88-vdW and BEEF-vdW are single points on those. These calculations missed our marks against measured monolayers, as their changes of work function are off by 69 to 87%, mostly too negative, and their energies are unchecked. A second, harder search of 55 random layers found a packing over 0.1 eV lower for 3 of them, by up to 0.3 eV (16%). It moved their changes of work function, which depend strongly on the packing, by about 0.14 eV (12%) on average, and by up to 1.6 eV."], "members": [{"member": "R–COOH → RCOO* + ½ H₂", "rev-vdW-DF2": -1.77, "r²SCAN+rVV10": -2.1, "optB88-vdW": -2.3, "BEEF-vdW": -1.43}, {"member": "R–PO(OH)₂ → RPO₃H* + ½ H₂", "rev-vdW-DF2": -2.41, "r²SCAN+rVV10": -2.82, "optB88-vdW": -2.96, "BEEF-vdW": -1.9}, {"member": "R–SH → RS* + ½ H₂", "rev-vdW-DF2": -2.7, "r²SCAN+rVV10": -2.87, "optB88-vdW": -3.05, "BEEF-vdW": -2.02}], "agreement": {"margin": 0.1, "all methods": {"on_each_member's_sign": {"agree": 3, "disagree": 0}, "on_each_pair's_order": {"agree": 2, "disagree": 0, "too_close_to_tell": 1}}, "r²SCAN+rVV10 against rev-vdW-DF2": {"on_each_member's_sign": {"agree": 3, "disagree": 0}, "on_each_pair's_order": {"agree": 2, "disagree": 0, "too_close_to_tell": 1}, "mean_difference": -0.303, "mean_absolute_difference_as_percent_of_the_mean_size": 13.2, "mean_absolute_difference_in_changes_between_members_as_percent_of_their_mean_size": 25.8}, "optB88-vdW against rev-vdW-DF2": {"on_each_member's_sign": {"agree": 3, "disagree": 0}, "on_each_pair's_order": {"agree": 2, "disagree": 0, "too_close_to_tell": 1}, "mean_difference": -0.477, "mean_absolute_difference_as_percent_of_the_mean_size": 20.8, "mean_absolute_difference_in_changes_between_members_as_percent_of_their_mean_size": 21.5}, "BEEF-vdW against rev-vdW-DF2": {"on_each_member's_sign": {"agree": 3, "disagree": 0}, "on_each_pair's_order": {"agree": 3, "disagree": 0}, "mean_difference": 0.51, "mean_absolute_difference_as_percent_of_the_mean_size": 22.2, "mean_absolute_difference_in_changes_between_members_as_percent_of_their_mean_size": 36.6}}}, {"quantity": "the change of work function, in eV", "methods_and_checks": ["Plane-wave PAW DFT in VASP 6.6.1, at 0 K with no vibrations. rev-vdW-DF2 relaxed the structures, and r²SCAN+rVV10, optB88-vdW and BEEF-vdW are single points on those. These calculations missed our marks against measured monolayers, as their changes of work function are off by 69 to 87%, mostly too negative, and their energies are unchecked. A second, harder search of 55 random layers found a packing over 0.1 eV lower for 3 of them, by up to 0.3 eV (16%). It moved their changes of work function, which depend strongly on the packing, by about 0.14 eV (12%) on average, and by up to 1.6 eV."], "members": [{"member": "R–COOH → RCOO* + ½ H₂", "rev-vdW-DF2": -0.48, "r²SCAN+rVV10": -0.42, "optB88-vdW": -0.43, "BEEF-vdW": -0.31}, {"member": "R–PO(OH)₂ → RPO₃H* + ½ H₂", "rev-vdW-DF2": -0.76, "r²SCAN+rVV10": -0.7, "optB88-vdW": -0.73, "BEEF-vdW": -0.6}, {"member": "R–SH → RS* + ½ H₂", "rev-vdW-DF2": -1.02, "r²SCAN+rVV10": -0.94, "optB88-vdW": -0.97, "BEEF-vdW": -0.86}], "agreement": {"margin": 0.3, "all methods": {"on_each_member's_sign": {"agree": 3, "disagree": 0}, "on_each_pair's_order": {"agree": 1, "disagree": 0, "too_close_to_tell": 2}}, "r²SCAN+rVV10 against rev-vdW-DF2": {"on_each_member's_sign": {"agree": 3, "disagree": 0}, "on_each_pair's_order": {"agree": 1, "disagree": 0, "too_close_to_tell": 2}, "mean_difference": 0.0667, "mean_absolute_difference_as_percent_of_the_mean_size": 8.8, "mean_absolute_difference_in_changes_between_members_as_percent_of_their_mean_size": 3.7}, "optB88-vdW against rev-vdW-DF2": {"on_each_member's_sign": {"agree": 3, "disagree": 0}, "on_each_pair's_order": {"agree": 1, "disagree": 0, "too_close_to_tell": 2}, "mean_difference": 0.0433, "mean_absolute_difference_as_percent_of_the_mean_size": 5.8, "mean_absolute_difference_in_changes_between_members_as_percent_of_their_mean_size": 3.7}, "BEEF-vdW against rev-vdW-DF2": {"on_each_member's_sign": {"agree": 3, "disagree": 0}, "on_each_pair's_order": {"agree": 1, "disagree": 0, "too_close_to_tell": 2}, "mean_difference": 0.163, "mean_absolute_difference_as_percent_of_the_mean_size": 21.7, "mean_absolute_difference_in_changes_between_members_as_percent_of_their_mean_size": 1.9}}}]}